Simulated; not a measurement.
{"series": "Adsorption of fluorinating gases on fluorinated rutile TiO₂(110), with 5.2 terminal F and 5.2 bridging F per nm²", "what_changes": "the gas", "about": "These values are gathered from the members' own records, and the series may have further members that aren't given here. A pair of members is compared in the methods that have both. The methods disagree on it if two put it in opposite orders, each by more than any stated margin, and it's otherwise too close to tell if one is within that margin. Signs are counted likewise. A percentage is null where the mean size is within the margin. Agreement between methods doesn't show that they're right.", "quantities": [{"quantity": "adsorption energy, in eV", "methods_and_checks": ["Plane-wave PAW DFT, with one adsorbate in a periodic slab's cell. A learned potential proposed the poses, r²SCAN+rVV10 relaxed the best, and the other functionals took its lowest structure, which they relaxed again on metals and left as it was elsewhere, so another form may be lower in them. Each value is for the lowest structure found in which the adsorbate stays whole, counted from the clean slab and the free adsorbate, and is negative for binding. A member that reacted in every start, or in effect in its lowest structure, is missing. Reactions weren't searched for and no barrier was calculated, so a member with no remark on a lower product may be only metastable too. Members can also differ in their cell, as each one's coverage shows, and unlike surfaces in their slab's thickness and in how fully they're ended."], "members": [{"member": "HF", "note": "0.9 per nm²; hydrogen-bonded; counted from a metastable form of the clean slab; its class is unchecked against measurements", "r²SCAN+rVV10": -0.3, "rev-vdW-DF2": -0.2, "RPBE-D3": -0.17, "HSE06-D3": -0.24, "ωB97M-V": -0.25}, {"member": "F2", "note": "0.9 per nm²; no bond to the surface; counted from a metastable form of the clean slab; the search also met a lower product of a reaction, at -1.39 eV in r²SCAN+rVV10; its class is unchecked against measurements", "r²SCAN+rVV10": -0.16, "rev-vdW-DF2": -0.09, "RPBE-D3": -0.06, "HSE06-D3": -0.08, "ωB97M-V": -0.12}, {"member": "NF3", "note": "0.9 per nm²; no bond to the surface; counted from a metastable form of the clean slab; its class is unchecked against measurements", "r²SCAN+rVV10": -0.22, "rev-vdW-DF2": -0.14, "RPBE-D3": -0.11, "HSE06-D3": -0.14, "ωB97M-V": -0.19}, {"member": "SF6", "note": "0.9 per nm²; no bond to the surface; counted from a metastable form of the clean slab; its class is unchecked against measurements", "r²SCAN+rVV10": -0.27, "rev-vdW-DF2": -0.17, "RPBE-D3": -0.19, "HSE06-D3": -0.26, "ωB97M-V": -0.26}, {"member": "ClF3", "note": "0.9 per nm²; no bond to the surface; counted from a metastable form of the clean slab; its class is unchecked against measurements", "r²SCAN+rVV10": -0.32, "rev-vdW-DF2": -0.23, "RPBE-D3": -0.18, "HSE06-D3": -0.28, "ωB97M-V": -0.29}, {"member": "XeF2", "note": "0.9 per nm²; no bond to the surface; counted from a metastable form of the clean slab; its class is unchecked against measurements", "r²SCAN+rVV10": -0.32, "rev-vdW-DF2": -0.22, "RPBE-D3": -0.19, "HSE06-D3": -0.33, "ωB97M-V": -0.32}], "agreement": {"margin": 0.05, "all methods": {"on_each_member's_sign": {"agree": 6, "disagree": 0}, "on_each_pair's_order": {"agree": 7, "disagree": 0, "too_close_to_tell": 8}}, "rev-vdW-DF2 against r²SCAN+rVV10": {"on_each_member's_sign": {"agree": 6, "disagree": 0}, "on_each_pair's_order": {"agree": 7, "disagree": 0, "too_close_to_tell": 8}, "mean_difference": 0.09, "mean_absolute_difference_as_percent_of_the_mean_size": 34.0, "mean_absolute_difference_in_changes_between_members_as_percent_of_their_mean_size": 19.5}, "RPBE-D3 against r²SCAN+rVV10": {"on_each_member's_sign": {"agree": 6, "disagree": 0}, "on_each_pair's_order": {"agree": 7, "disagree": 0, "too_close_to_tell": 8}, "mean_difference": 0.115, "mean_absolute_difference_as_percent_of_the_mean_size": 43.4, "mean_absolute_difference_in_changes_between_members_as_percent_of_their_mean_size": 36.3}, "HSE06-D3 against r²SCAN+rVV10": {"on_each_member's_sign": {"agree": 6, "disagree": 0}, "on_each_pair's_order": {"agree": 8, "disagree": 0, "too_close_to_tell": 7}, "mean_difference": 0.0433, "mean_absolute_difference_as_percent_of_the_mean_size": 17.6, "mean_absolute_difference_in_changes_between_members_as_percent_of_their_mean_size": 60.2}, "ωB97M-V against r²SCAN+rVV10": {"on_each_member's_sign": {"agree": 6, "disagree": 0}, "on_each_pair's_order": {"agree": 8, "disagree": 0, "too_close_to_tell": 7}, "mean_difference": 0.0267, "mean_absolute_difference_as_percent_of_the_mean_size": 10.1, "mean_absolute_difference_in_changes_between_members_as_percent_of_their_mean_size": 30.1}}}]}